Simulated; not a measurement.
{"material": "F-43m SiGe(110) on Pbcn MgNb₂O₆(100)", "family": "junctions of semiconductors and insulators", "design": {"substrate": "MgNb2O6", "film": "SiGe", "fit": 1}, "method": "One abrupt interface between two stoichiometric slabs in vacuum, at 0 K, with the film strained to the substrate. Indices are on the axes of each space group's standard setting. Each crystal was relaxed beforehand in r²SCAN+rVV10 in VASP. The learned potential PET-MAD ranked its faces and endings, and with D3 chose the arrangement, and but for magnetic metals and some other magnets set the film's thinning and inner displacements and each slab's far face, which DFT holds as they are. r²SCAN+rVV10 in our DFT code (PAW, 480 eV, dipole correction) relaxed up to 6 Å on each side of the interface, and the same atoms of each slab alone, for up to three pairs of endings. The values are those of the pair with the highest work of separation less the cost of its two cuts, which is the potential's less what the bare slabs gain in DFT. Band edges are those of the unstrained bulk crystals in HSE06, plus any spin–orbit shift from r²SCAN in VASP, lined up by the atoms' potentials in each slab's middle, and followed to the interface along any field there.", "check_against_measurements": {"summary": "The valence offsets were compared with published measurements on 103 pairs, whatever face was measured, and the conduction offsets on 40, many of them derived from measured gaps. They were 0.91 and 0.93 eV off (root mean square). Half of the valence offsets were within 0.38 eV, but 19 missed by over 1 eV, and the worst by 3.9 eV. Sorted afterwards, those with a face that is said to be made neutral by a partly filled plane, or with a warning of a field, did no better than predicting no change, and those with a gap of over 6 eV were about 1.2 eV off. The work and the dipole are unchecked. About a fifth of the library was added after this comparison: most of its magnets, ordered alloys and semimetals, every crystal of over 24 atoms, and those with Pr, Nd or a noble gas.", "properties": {"valence offset": {"bar": "missed, with a mean error in a change of 0.92 eV, against a bar of 0.35 and 1.76 for predicting no change", "least_change_taken_as_resolved": "0.95 eV"}, "conduction offset": {"bar": "missed, with a mean error in a change of 0.70 eV, against a bar of 0.35 and 1.42 for predicting no change", "least_change_taken_as_resolved": "0.95 eV"}}}, "known_limit": "Our DFT code often warns that a k-mesh, which is shifted off Γ, lacks the crystal's symmetry. For 107 bulk crystals with that warning, the HSE06 gaps were within 0.1 eV of VASP's. Its effect on the slabs is untested.", "warnings": ["Only those faces of MgNb₂O₆ that have small cells were tried, so it may have one of lower energy.", "Nothing tests how far the two crystals would react in time, or whether this interface could be grown. Other faces, endings or oxygen contents can give very different values."], "caution": "Some of these results are doubtful; see the notes after them.", "substrate": {"formula": "MgNb2O6", "space_group": "Pbcn", "lattice_lengths_A": [14.157, 5.684, 5.014], "face": "(100)", "cells_in_the_ending": 1, "outer_planes_before_relaxing": "Mg, O₄ at 1.2 Å, Nb₂ at 2.3 Å (the cut goes through a plane of Mg₂, and leaves it partly filled, with Mg)", "on_the_relaxed_bare_face": "each element's outermost atom lies at a depth of 0.0 Å for Mg, 0.4 Å for O and 1.5 Å for Nb", "hse06_gap_eV": 5.18, "r2scan_rvv10_gap_without_spin_orbit_coupling_eV": 4.09, "spin_orbit_coupling_included": true, "bare_ionisation_energy_eV": 6.73, "bare_electron_affinity_eV": 1.55}, "film": {"formula": "SiGe", "space_group": "F-43m", "lattice_lengths_A": [5.53, 5.53, 5.53], "face": "(110)", "cells_in_the_ending": 1, "outer_planes_before_relaxing": "SiGe, SiGe at 2.0 Å", "on_the_relaxed_bare_face": "each element's outermost atom lies at a depth of 0.0 Å for Ge and 0.8 Å for Si", "note": "The lattice lengths are the unstrained crystal's, and the bare levels the strained film's.", "hse06_gap_eV": 1.01, "r2scan_rvv10_gap_without_spin_orbit_coupling_eV": 0.72, "spin_orbit_coupling_included": true, "bare_ionisation_energy_eV": 5.15, "bare_electron_affinity_eV": 4.14}, "fit": "4 cells of SiGe(110) on 3 of MgNb₂O₆(100), with [001] along [010], in 85.5 Å² and 266 atoms; the film is strained by +2.8% and −3.8% in the plane and −0.2% along its normal", "values": {"valence_offset_eV": 3.67, "conduction_offset_eV": -0.51, "work_of_separation_J_per_m2": 0.92, "shortest_distance_across_A": 1.75, "interface_dipole_eV": 2.09, "alignment": "straddling (type I), with the lower conduction edge in SiGe and the higher valence edge in SiGe"}, "standard_errors": {}, "definitions": {"valence_offset_eV": "The film's valence edge less the substrate's.", "conduction_offset_eV": "The film's conduction edge less the substrate's.", "work_of_separation_J_per_m2": "The energy to part the interface into two relaxed slabs, with the film still strained.", "shortest_distance_across_A": "The shortest distance between an atom of the substrate and one of the film.", "interface_dipole_eV": "How far joining raises the film's levels against the substrate's, from where a common vacuum level puts them."}, "search": ["the learned potential PET-MAD, with D3's dispersion, relaxed 32 placings, and has a work of separation of 0.93 J/m² for this one", "MgNb₂O₆ ends, before relaxing and in one cell of its face, in Mg, O₄ at 1.2 Å, Nb₂ at 2.3 Å (the cut goes through a plane of Mg₂, and leaves it partly filled, with Mg)", "SiGe ends, before relaxing and in one cell of its face, in SiGe, SiGe at 2.0 Å", "the far face of SiGe, away from the interface, is capped with hydrogen, which the count of atoms includes"], "other_endings": [], "bonding": "shortest distance across 1.75 Å (Si–O, the film's atom first); contacts within 1.17 times their covalent radii and 0.7 Å of both atoms' shortest: Si–O 2.3 per nm² at 1.75 Å, Ge–Mg 4.7 per nm² at 2.57–2.92 Å", "structure": {"cell_A": [[0.0, 5.684, 0.0], [-15.043, 0.0, 0.0], [0.0, 0.0, 60.48]], "symbols": "Mg O O O O Nb Nb O O O O Nb Nb O O O O Mg Mg O O O O Nb Nb O O O O Nb Nb O O O O Mg Mg O O O O Nb Nb O O O O Nb Nb O O O O Mg Mg O O O O Nb Nb O O O O Nb Nb O O O O Mg Mg O O O O Nb Nb O O O O Nb Nb O O O O Mg Mg O O O O Nb Nb O O O O Nb Nb O O O O Mg Mg O O O O Nb Nb O O O O Nb Nb O O O O Mg Mg O O O O Nb Nb O O O O Nb Nb O O O O Mg Mg O O O O Nb Nb O O O O Nb Nb O O O O Mg Ge Si Ge Si Ge Si Ge Si Ge Si Ge Si Ge Si Ge Si Ge Si Ge Si Ge Si Ge Si H H Ge Si Ge Si Ge Si Ge Si Ge Si Ge Si Ge Si Ge Si Ge Si Ge Si Ge Si Ge Si H H Ge Si Ge Si Ge Si Ge Si Ge Si Ge Si Ge Si Ge Si Ge Si Ge Si Ge Si Ge Si H H Ge Si Ge Si Ge Si Ge Si Ge Si Ge Si Ge Si Ge Si Ge Si Ge Si Ge Si Ge Si H H", "substrate_atoms": 162, "positions_from_the_learned_potential_A": [[-6.03, 4.14, 7.85], [-6.83, 2.43, 8.19], [-9.36, 3.43, 8.36], [-9.98, 0.31, 8.4], [-7.37, 5.32, 8.46], [-6.32, 1.19, 9.35], [-8.81, 4.66, 9.53], [-7.97, 0.81, 10.59], [-5.46, 4.96, 10.67], [-5.41, 2.15, 10.81], [-7.9, 3.56, 10.85], [-8.8, 1.8, 12.04], [-6.28, 3.89, 12.05], [-7.16, 2.24, 12.95], [-9.67, 3.44, 12.95], [-9.59, 0.64, 13.18], [-7.08, 5.04, 13.18], [-6.27, 0.94, 14.3], [-8.78, 4.75, 14.3], [-5.46, 5.04, 15.42], [-7.96, 0.64, 15.42], [-7.88, 3.44, 15.64], [-5.37, 2.24, 15.64], [-6.26, 3.89, 16.55], [-8.77, 1.79, 16.55], [-9.63, 3.54, 17.75], [-7.12, 2.14, 17.75], [-7.12, 4.98, 17.92], [-9.63, 0.7, 17.92], [-8.77, 4.64, 19.12], [-6.26, 1.05, 19.12], [-5.37, 5.08, 20.03], [-7.88, 0.6, 20.03], [-7.96, 3.49, 20.25], [-5.46, 2.2, 20.25], [-8.78, 1.9, 21.37], [-6.27, 3.78, 21.37], [-7.08, 2.2, 22.5], [-9.59, 3.49, 22.5], [-9.67, 0.6, 22.72], [-7.16, 5.08, 22.72], [-6.28, 1.05, 23.64], [-8.78, 4.65, 23.6], [-7.92, 0.69, 24.84], [-5.37, 4.96, 24.86], [-5.39, 2.01, 25.1], [-7.9, 3.57, 24.96], [-8.8, 1.77, 26.22], [-6.29, 3.82, 26.17], [-7.25, 2.34, 27.1], [-9.7, 3.46, 27.02], [-9.44, 0.63, 27.43], [-6.87, 5.02, 27.36], [-8.64, 4.71, 28.09], [-1.02, 4.14, 7.85], [-1.82, 2.43, 8.19], [-4.35, 3.43, 8.36], [-4.96, 0.31, 8.4], [-2.35, 5.32, 8.46], [-1.31, 1.19, 9.35], [-3.79, 4.66, 9.53], [-2.96, 0.81, 10.59], [-0.44, 4.96, 10.67], [-0.4, 2.15, 10.81], [-2.89, 3.56, 10.85], [-3.78, 1.8, 12.04], [-1.26, 3.89, 12.05], [-2.15, 2.24, 12.95], [-4.65, 3.44, 12.95], [-4.57, 0.64, 13.18], [-2.07, 5.04, 13.18], [-1.25, 0.94, 14.3], [-3.76, 4.75, 14.3], [-0.44, 5.04, 15.42], [-2.95, 0.64, 15.42], [-2.87, 3.44, 15.64], [-0.36, 2.24, 15.64], [-1.24, 3.89, 16.55], [-3.75, 1.79, 16.55], [-4.61, 3.54, 17.75], [-2.1, 2.14, 17.75], [-2.1, 4.98, 17.92], [-4.61, 0.7, 17.92], [-3.75, 4.64, 19.12], [-1.24, 1.05, 19.12], [-0.36, 5.08, 20.03], [-2.87, 0.6, 20.03], [-2.95, 3.49, 20.25], [-0.44, 2.2, 20.25], [-3.76, 1.9, 21.37], [-1.25, 3.78, 21.37], [-2.07, 2.2, 22.5], [-4.57, 3.49, 22.5], [-4.65, 0.6, 22.72], [-2.15, 5.08, 22.72], [-1.27, 1.04, 23.62], [-3.8, 4.65, 23.61], [-2.92, 0.67, 24.89], [-0.37, 5.01, 24.82], [-0.4, 2.08, 25.04], [-2.94, 3.44, 24.95], [-3.7, 1.71, 26.33], [-1.31, 3.88, 26.05], [-2.14, 2.28, 27.04], [-4.59, 3.35, 27.06], [-4.1, 0.79, 28.19], [-2.03, 5.04, 27.2], [-3.59, 4.54, 28.25], [-11.04, 4.14, 7.85], [-11.85, 2.43, 8.19], [-14.38, 3.43, 8.36], [-14.99, 0.31, 8.4], [-12.38, 5.32, 8.46], [-11.34, 1.19, 9.35], [-13.82, 4.66, 9.53], [-12.99, 0.81, 10.59], [-10.47, 4.96, 10.67], [-10.43, 2.15, 10.81], [-12.92, 3.56, 10.85], [-13.81, 1.8, 12.04], [-11.29, 3.89, 12.05], [-12.18, 2.24, 12.95], [-14.68, 3.44, 12.95], [-14.6, 0.64, 13.18], [-12.09, 5.04, 13.18], [-11.28, 0.94, 14.3], [-13.79, 4.75, 14.3], [-10.47, 5.04, 15.42], [-12.98, 0.64, 15.42], [-12.9, 3.44, 15.64], [-10.39, 2.24, 15.64], [-11.27, 3.89, 16.55], [-13.78, 1.79, 16.55], [-14.64, 3.54, 17.75], [-12.13, 2.14, 17.75], [-12.13, 4.98, 17.92], [-14.64, 0.7, 17.92], [-13.78, 4.64, 19.12], [-11.27, 1.05, 19.12], [-10.39, 5.08, 20.03], [-12.9, 0.6, 20.03], [-12.98, 3.49, 20.25], [-10.47, 2.2, 20.25], [-13.79, 1.9, 21.37], [-11.28, 3.78, 21.37], [-12.09, 2.2, 22.5], [-14.6, 3.49, 22.5], [-14.68, 0.6, 22.72], [-12.18, 5.08, 22.72], [-11.28, 1.06, 23.63], [-13.79, 4.64, 23.6], [-12.98, 0.72, 24.9], [-10.45, 5.02, 24.8], [-10.47, 2.14, 25.0], [-13.01, 3.48, 24.99], [-13.76, 1.83, 26.27], [-11.31, 3.94, 26.14], [-12.25, 2.36, 27.1], [-14.72, 3.46, 27.05], [-14.52, 0.9, 28.05], [-12.12, 5.12, 27.22], [-13.76, 4.76, 28.13], [-15.04, 0.05, 51.36], [-1.88, 4.33, 51.38], [-13.16, 2.92, 49.46], [-15.04, 1.48, 49.46], [-15.04, 0.08, 47.51], [-13.16, 4.31, 47.51], [-13.17, 2.92, 45.56], [-0.0, 1.47, 45.56], [-0.0, 0.08, 43.61], [-13.17, 4.31, 43.61], [-13.17, 2.92, 41.66], [-0.0, 1.47, 41.66], [-0.0, 0.08, 39.71], [-13.17, 4.31, 39.71], [-13.17, 2.92, 37.75], [-0.0, 1.47, 37.75], [-0.0, 0.08, 35.8], [-13.17, 4.31, 35.8], [-13.21, 2.91, 33.87], [-0.04, 1.43, 33.74], [-0.05, 0.11, 31.66], [-13.23, 4.34, 31.96], [-13.13, 3.06, 29.99], [-14.94, 1.59, 29.57], [-15.04, 0.92, 52.63], [-1.87, 3.48, 52.61], [-3.76, 0.05, 51.36], [-5.64, 4.33, 51.38], [-1.88, 2.92, 49.46], [-3.76, 1.48, 49.46], [-3.76, 0.08, 47.51], [-1.88, 4.31, 47.51], [-1.88, 2.92, 45.56], [-3.76, 1.47, 45.56], [-3.76, 0.08, 43.61], [-1.88, 4.31, 43.61], [-1.88, 2.92, 41.66], [-3.76, 1.47, 41.66], [-3.76, 0.08, 39.71], [-1.88, 4.31, 39.71], [-1.88, 2.92, 37.75], [-3.76, 1.47, 37.75], [-3.76, 0.08, 35.8], [-1.88, 4.31, 35.8], [-1.87, 2.94, 33.81], [-3.72, 1.43, 33.76], [-3.74, 0.04, 31.74], [-1.87, 4.23, 31.75], [-1.92, 2.89, 29.75], [-3.87, 1.51, 29.73], [-3.76, 0.92, 52.63], [-5.63, 3.48, 52.61], [-7.52, 0.05, 51.36], [-9.4, 4.33, 51.38], [-5.64, 2.92, 49.46], [-7.52, 1.48, 49.46], [-7.52, 0.08, 47.51], [-5.64, 4.31, 47.51], [-5.64, 2.92, 45.56], [-7.52, 1.47, 45.56], [-7.53, 0.08, 43.61], [-5.64, 4.31, 43.61], [-5.64, 2.92, 41.66], [-7.52, 1.47, 41.66], [-7.53, 0.08, 39.71], [-5.64, 4.31, 39.71], [-5.64, 2.92, 37.75], [-7.52, 1.47, 37.75], [-7.53, 0.08, 35.8], [-5.64, 4.31, 35.8], [-5.6, 2.88, 33.89], [-7.5, 1.48, 33.88], [-7.47, 0.0, 32.0], [-5.59, 4.25, 31.95], [-5.64, 3.09, 29.89], [-7.45, 1.76, 30.43], [-7.52, 0.92, 52.63], [-9.39, 3.48, 52.61], [-11.28, 0.05, 51.36], [-13.16, 4.33, 51.38], [-9.4, 2.92, 49.46], [-11.28, 1.48, 49.46], [-11.28, 0.08, 47.51], [-9.4, 4.31, 47.51], [-9.41, 2.92, 45.56], [-11.29, 1.47, 45.56], [-11.29, 0.08, 43.61], [-9.41, 4.31, 43.61], [-9.41, 2.92, 41.66], [-11.29, 1.47, 41.66], [-11.29, 0.08, 39.71], [-9.41, 4.31, 39.71], [-9.41, 2.92, 37.75], [-11.29, 1.47, 37.75], [-11.29, 0.08, 35.8], [-9.41, 4.31, 35.8], [-9.4, 2.9, 33.9], [-11.31, 1.5, 33.87], [-11.3, 0.05, 31.96], [-9.41, 4.31, 31.98], [-9.34, 3.01, 29.99], [-11.26, 1.79, 30.35], [-11.28, 0.92, 52.63], [-13.15, 3.48, 52.61]], "relaxed_positions_A": [[-6.03, 4.14, 7.85], [-6.83, 2.43, 8.19], [-9.36, 3.43, 8.36], [-9.98, 0.31, 8.4], [-7.37, 5.32, 8.46], [-6.32, 1.19, 9.35], [-8.81, 4.66, 9.53], [-7.97, 0.81, 10.59], [-5.46, 4.96, 10.67], [-5.41, 2.15, 10.81], [-7.9, 3.56, 10.85], [-8.8, 1.8, 12.04], [-6.28, 3.89, 12.05], [-7.16, 2.24, 12.95], [-9.67, 3.44, 12.95], [-9.59, 0.64, 13.18], [-7.08, 5.04, 13.18], [-6.27, 0.94, 14.3], [-8.78, 4.75, 14.3], [-5.46, 5.04, 15.42], [-7.96, 0.64, 15.42], [-7.88, 3.44, 15.64], [-5.37, 2.24, 15.64], [-6.26, 3.89, 16.55], [-8.77, 1.79, 16.55], [-9.63, 3.54, 17.75], [-7.12, 2.14, 17.75], [-7.12, 4.98, 17.92], [-9.63, 0.7, 17.92], [-8.77, 4.64, 19.12], [-6.26, 1.05, 19.12], [-5.37, 5.08, 20.03], [-7.88, 0.6, 20.03], [-7.96, 3.49, 20.25], [-5.46, 2.2, 20.25], [-8.78, 1.9, 21.37], [-6.27, 3.78, 21.37], [-7.08, 2.2, 22.5], [-9.59, 3.49, 22.5], [-9.67, 0.6, 22.72], [-7.16, 5.08, 22.72], [-6.28, 1.05, 23.65], [-8.77, 4.64, 23.62], [-7.92, 0.69, 24.83], [-5.36, 4.95, 24.86], [-5.38, 1.99, 25.09], [-7.89, 3.56, 24.96], [-8.8, 1.76, 26.23], [-6.27, 3.79, 26.18], [-7.23, 2.3, 27.08], [-9.7, 3.44, 27.01], [-9.45, 0.61, 27.43], [-6.88, 4.98, 27.35], [-8.65, 4.68, 28.12], [-1.02, 4.14, 7.85], [-1.82, 2.43, 8.19], [-4.35, 3.43, 8.36], [-4.96, 0.31, 8.4], [-2.35, 5.32, 8.46], [-1.31, 1.19, 9.35], [-3.79, 4.66, 9.53], [-2.96, 0.81, 10.59], [-0.44, 4.96, 10.67], [-0.4, 2.15, 10.81], [-2.89, 3.56, 10.85], [-3.78, 1.8, 12.04], [-1.26, 3.89, 12.05], [-2.15, 2.24, 12.95], [-4.65, 3.44, 12.95], [-4.57, 0.64, 13.18], [-2.07, 5.04, 13.18], [-1.25, 0.94, 14.3], [-3.76, 4.75, 14.3], [-0.44, 5.04, 15.42], [-2.95, 0.64, 15.42], [-2.87, 3.44, 15.64], [-0.36, 2.24, 15.64], [-1.24, 3.89, 16.55], [-3.75, 1.79, 16.55], [-4.61, 3.54, 17.75], [-2.1, 2.14, 17.75], [-2.1, 4.98, 17.92], [-4.61, 0.7, 17.92], [-3.75, 4.64, 19.12], [-1.24, 1.05, 19.12], [-0.36, 5.08, 20.03], [-2.87, 0.6, 20.03], [-2.95, 3.49, 20.25], [-0.44, 2.2, 20.25], [-3.76, 1.9, 21.37], [-1.25, 3.78, 21.37], [-2.07, 2.2, 22.5], [-4.57, 3.49, 22.5], [-4.65, 0.6, 22.72], [-2.15, 5.08, 22.72], [-1.27, 1.04, 23.63], [-3.79, 4.64, 23.63], [-2.91, 0.67, 24.88], [-0.36, 5.01, 24.82], [-0.38, 2.07, 25.03], [-2.92, 3.45, 24.93], [-3.7, 1.67, 26.37], [-1.31, 3.87, 26.05], [-2.12, 2.24, 27.02], [-4.55, 3.34, 27.06], [-4.1, 0.79, 28.18], [-2.05, 5.03, 27.18], [-3.56, 4.52, 28.33], [-11.04, 4.14, 7.85], [-11.85, 2.43, 8.19], [-14.38, 3.43, 8.36], [-14.99, 0.31, 8.4], [-12.38, 5.32, 8.46], [-11.34, 1.19, 9.35], [-13.82, 4.66, 9.53], [-12.99, 0.81, 10.59], [-10.47, 4.96, 10.67], [-10.43, 2.15, 10.81], [-12.92, 3.56, 10.85], [-13.81, 1.8, 12.04], [-11.29, 3.89, 12.05], [-12.18, 2.24, 12.95], [-14.68, 3.44, 12.95], [-14.6, 0.64, 13.18], [-12.09, 5.04, 13.18], [-11.28, 0.94, 14.3], [-13.79, 4.75, 14.3], [-10.47, 5.04, 15.42], [-12.98, 0.64, 15.42], [-12.9, 3.44, 15.64], [-10.39, 2.24, 15.64], [-11.27, 3.89, 16.55], [-13.78, 1.79, 16.55], [-14.64, 3.54, 17.75], [-12.13, 2.14, 17.75], [-12.13, 4.98, 17.92], [-14.64, 0.7, 17.92], [-13.78, 4.64, 19.12], [-11.27, 1.05, 19.12], [-10.39, 5.08, 20.03], [-12.9, 0.6, 20.03], [-12.98, 3.49, 20.25], [-10.47, 2.2, 20.25], [-13.79, 1.9, 21.37], [-11.28, 3.78, 21.37], [-12.09, 2.2, 22.5], [-14.6, 3.49, 22.5], [-14.68, 0.6, 22.72], [-12.18, 5.08, 22.72], [-11.28, 1.06, 23.63], [-13.79, 4.64, 23.61], [-12.97, 0.72, 24.9], [-10.44, 5.01, 24.8], [-10.46, 2.12, 25.0], [-12.99, 3.49, 24.98], [-13.78, 1.79, 26.31], [-11.32, 3.93, 26.14], [-12.24, 2.32, 27.08], [-14.71, 3.44, 27.04], [-14.52, 0.88, 28.05], [-12.13, 5.1, 27.22], [-13.75, 4.72, 28.19], [-15.02, -0.01, 51.37], [-1.86, 4.27, 51.39], [-13.14, 2.86, 49.47], [-15.03, 1.42, 49.47], [-15.03, 0.01, 47.52], [-13.15, 4.25, 47.52], [-13.15, 2.86, 45.57], [0.01, 1.41, 45.57], [0.01, 0.01, 43.62], [-13.15, 4.25, 43.62], [-13.15, 2.86, 41.67], [0.01, 1.41, 41.67], [0.01, 0.01, 39.72], [-13.15, 4.25, 39.72], [-13.15, 2.86, 37.76], [0.01, 1.41, 37.76], [0.01, 0.01, 35.81], [-13.15, 4.25, 35.81], [-13.21, 2.85, 33.89], [-0.03, 1.36, 33.75], [-0.05, 0.03, 31.65], [-13.22, 4.28, 31.98], [-13.14, 3.0, 29.99], [-14.95, 1.54, 29.61], [-15.03, 0.86, 52.64], [-1.86, 3.42, 52.62], [-3.74, -0.01, 51.37], [-5.62, 4.27, 51.39], [-1.86, 2.86, 49.47], [-3.74, 1.42, 49.47], [-3.75, 0.01, 47.52], [-1.87, 4.25, 47.52], [-1.87, 2.86, 45.57], [-3.75, 1.41, 45.57], [-3.75, 0.01, 43.62], [-1.87, 4.25, 43.62], [-1.87, 2.86, 41.67], [-3.75, 1.41, 41.67], [-3.75, 0.01, 39.72], [-1.87, 4.25, 39.72], [-1.87, 2.86, 37.76], [-3.75, 1.41, 37.76], [-3.75, 0.01, 35.81], [-1.87, 4.25, 35.81], [-1.86, 2.88, 33.83], [-3.7, 1.36, 33.77], [-3.73, -0.05, 31.73], [-1.86, 4.13, 31.79], [-1.92, 2.85, 29.76], [-3.86, 1.47, 29.78], [-3.74, 0.86, 52.64], [-5.62, 3.42, 52.62], [-7.5, -0.01, 51.37], [-9.38, 4.27, 51.39], [-5.62, 2.86, 49.47], [-7.5, 1.42, 49.47], [-7.51, 0.01, 47.52], [-5.63, 4.25, 47.52], [-5.63, 2.86, 45.57], [-7.51, 1.41, 45.57], [-7.51, 0.01, 43.62], [-5.63, 4.25, 43.62], [-5.63, 2.86, 41.67], [-7.51, 1.41, 41.67], [-7.51, 0.01, 39.72], [-5.63, 4.25, 39.72], [-5.63, 2.86, 37.76], [-7.51, 1.41, 37.76], [-7.51, 0.01, 35.81], [-5.63, 4.25, 35.81], [-5.57, 2.82, 33.9], [-7.49, 1.44, 33.89], [-7.45, -0.04, 31.98], [-5.6, 4.18, 31.97], [-5.61, 3.08, 29.85], [-7.39, 1.81, 30.53], [-7.5, 0.86, 52.64], [-9.38, 3.42, 52.62], [-11.26, -0.01, 51.37], [-13.14, 4.27, 51.39], [-9.38, 2.86, 49.47], [-11.27, 1.42, 49.47], [-11.27, 0.01, 47.52], [-9.39, 4.25, 47.52], [-9.39, 2.86, 45.57], [-11.27, 1.41, 45.57], [-11.27, 0.01, 43.62], [-9.39, 4.25, 43.62], [-9.39, 2.86, 41.67], [-11.27, 1.41, 41.67], [-11.27, 0.01, 39.72], [-9.39, 4.25, 39.72], [-9.39, 2.86, 37.76], [-11.27, 1.41, 37.76], [-11.27, 0.01, 35.81], [-9.39, 4.25, 35.81], [-9.39, 2.85, 33.91], [-11.3, 1.46, 33.89], [-11.31, -0.0, 31.97], [-9.4, 4.32, 32.06], [-9.31, 3.03, 30.06], [-11.24, 1.79, 30.43], [-11.26, 0.86, 52.64], [-13.14, 3.42, 52.62]], "largest_force_eV_per_A": 0.042}, "notes_on_the_results": {"warnings": ["MgNb₂O₆'s bare levels, and so the dipole, are those of its partly filled plane, and may be far from a real surface's. So may the line-up, where the crystals hardly bond.", "Alone, the slab of SiGe has states deep in its gap, as a face that isn't fully reconstructed does. Its bare levels, the dipole and the work may therefore be far from a real surface's, and so may the line-up where the crystals hardly bond."]}, "run_times": ["structure search with the learned potential PET-MAD and D3 (266 atoms): 709 s on 16 vCPUs (AMD EPYC).", "r²SCAN+rVV10 potentials and edges of a bulk crystal in our DFT code, 2 runs (2 to 36 atoms): 3 to 7 s each on 16 vCPUs (AMD EPYC).", "HSE06 band edges of a bulk crystal in our DFT code (36 atoms): 15 s on 60 vCPUs (AMD EPYC).", "HSE06 band edges of a bulk crystal in our DFT code (2 atoms): 4 s on 16 vCPUs (AMD EPYC).", "r²SCAN+rVV10 relaxation of a slab in our DFT code, 3 runs (104 to 266 atoms): 89 to 2,406 s each on 16 vCPUs (AMD EPYC, Intel Xeon).", "r²SCAN+rVV10 single point of a slab in our DFT code, 3 runs (104 to 266 atoms): 70 to 780 s each on 16 vCPUs (Intel Xeon)."]}